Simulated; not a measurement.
{"formula": "Zr5Ru6Sb", "space_group": "Immm", "property": "orbital make-up of the electronic states", "method": {"name": "r²SCAN, with Löwdin's projections of the states", "program": "our DFT code", "known_error": "In our tests on 61 crystals, our DFT code and VASP agreed within 0.05 eV on a centre and 1 point on a share nine times in ten, but another choice of orbitals often changes a share by 10 to 60% of itself, and typically moves a centre by 0.1 eV, or by 0.3 for an early metal's d and 0.7 for a metal's p."}, "notes": ["Our DFT code projects the states on free atoms' orbitals, made orthogonal by Löwdin's method, and our own script averages over energy, so counts and shares are approximate.", "A shell's centre is the mean energy of the middle 80% of its filled states, over all its element's atoms, and its marks are the means around their 10% and 90% points. Its count includes its share of the bonds, so a formally empty shell has one too.", "Energies are from the Fermi level, and states are counted down to −12 eV, or −17 for Zr 4d, Sb 5s and Sb 5p. A shell may have gaps between its marks, so its centre is a mean and needn't be a level. Weight in a distant band can pull a mark far out, and the centre too.", "Densities of states are of both spins, and are converged to about 5%, except beside narrow peaks and in dips. Those at the Fermi level are averaged over about 0.1 eV, so beside a steep edge they take in its tail.", "The rest of the states lies in shells that aren't named, such as most elements' outer s, or in no orbital, as between the atoms. Most metals' empty p shells aren't projected on, so their neighbours' counts and shares take in part of that weight.", "These states are calculated without spin–orbit coupling, which would split Sb 5p."], "values": {"filled_shells": {"Zr 4d": {"electrons_per_atom": 2.9, "centre_eV": -3.31, "lower_mark_eV": -5.0, "upper_mark_eV": -1.4}, "Ru 4d": {"electrons_per_atom": 7.4, "centre_eV": -3.08, "lower_mark_eV": -4.7, "upper_mark_eV": -1.7}, "Sb 5s": {"electrons_per_atom": 1.4, "centre_eV": -11.49, "lower_mark_eV": -11.8, "upper_mark_eV": -6.3}, "Sb 5p": {"electrons_per_atom": 3.3, "centre_eV": -5.37, "lower_mark_eV": -6.6, "upper_mark_eV": -2.0}}, "states_at_the_fermi_level_per_eV_per_atom": 0.43, "mean_states_per_eV_per_atom_in_ranges_from_the_fermi_level": {"−1.5 to 0 eV": 0.29, "−0.3 to 0 eV": 0.22, "0 to 0.3 eV": 0.79, "0 to 1.5 eV": 1.14}, "shares_at_the_fermi_level_percent": {"Ru 4d": 67, "Zr 4d": 27, "Sb 5p": 3, "the rest": 3}, "states_at_the_fermi_level_per_eV_per_atom_of_its_element": {"Zr 4d": 0.28, "Ru 4d": 0.58, "Sb 5s": 0.013, "Sb 5p": 0.13}}, "structure": {"cell": {"a": 4.587, "b": 6.489, "c": 13.815}, "sites": [["Zr", "2a", 0, 0, 0], ["Zr", "4i", 0, 0, 0.3372], ["Zr", "4j", 0.5, 0, 0.1685], ["Ru", "4h", 0, 0.2525, 0.5], ["Ru", "8l", 0, 0.2495, 0.1663], ["Sb", "2d", 0.5, 0, 0.5]], "relaxed_in": "r²SCAN", "starting_structure": "a guess, made by putting other elements into another crystal's structure, and relaxing or resizing it with learned potentials"}, "ground_state": {"method": "r²SCAN", "program": "our DFT code", "energy_above_hull_meV_per_atom": 40, "magnetic_order": "none"}, "repeats": [{"of": "the analysis of the shells", "report": ["Our own script projected VASP's r²SCAN states of our DFT code's structure on free atoms' orbitals, made orthogonal by Löwdin's method, so counts and shares are approximate.", "Filled states per atom, of the shells that this analysis covers, with their centre, and in brackets their mean energies around the 10% and the 90% mark: Zr 4d, 2.9 electrons at −3.32 eV (−5.05 to −1.41); Ru 4d, 7.4 electrons at −3.08 eV (−4.67 to −1.71); Sb 5s, 1.4 electrons at −11.47 eV (−11.84 to −6.11); Sb 5p, 3.3 electrons at −5.38 eV (−6.57 to −2.00).", "Energies are from the Fermi level, and states are counted down to −12 eV, or −17 for Zr 4d, Sb 5s and Sb 5p. A shell may have gaps between its marks, and a little weight in a distant band can pull either one far out."]}, {"of": "the analysis of the Fermi level", "report": ["Our own script projected VASP's r²SCAN states of our DFT code's structure on free atoms' orbitals, made orthogonal by Löwdin's method, so counts and shares are approximate.", "States at the Fermi level, per eV and per atom of each element: Zr 4d 0.283, Ru 4d 0.583, Sb 5s 0.014 and Sb 5p 0.130. So the states there are 27% Zr 4d, 67% Ru 4d, 2% Sb 5p and 3% in other orbitals.", "All the states, of both spins, per eV and atom: 0.435 at the Fermi level. Below it they average 0.219 over 0.3 eV and 0.293 over 1.5 eV, and above it 0.783 and 1.144.", "Within 1.5 eV of the Fermi level, and averaged over about 0.1 eV, that density is highest (1.32) at +0.35 eV. It is lowest (0.12) at −0.45 eV."]}], "notes_on_the_results": {"notes": ["Within 1.5 eV of the Fermi level the density of states, per eV and atom and averaged over about 0.1 eV, is highest (1.32) at +0.35 eV. Within 1.5 eV of the Fermi level it is lowest (0.13) at −0.45 eV."]}, "run_times": {"this_property": ["Our DFT code, r²SCAN single point with density of states (12 atoms, 8×8×8 k-mesh, 15×15×15 k-mesh for the density of states): 78 s on 16 vCPUs (AMD EPYC)."]}}